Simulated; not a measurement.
{"material": "Im-3m Ta(110) on P-31m Li₂ZrF₆(10-10)", "family": "metals on semiconductors and insulators", "design": {"substrate": "Li2ZrF6", "film": "Ta", "fit": 1}, "method": "One abrupt interface between two stoichiometric slabs in vacuum, at 0 K, with the film strained to the substrate. Each crystal was relaxed beforehand in r²SCAN+rVV10 in VASP. The learned potential PET-MAD ranked its faces and endings, and with D3 chose the arrangement, and but for a ferromagnet set the film's thinning and inner displacements and each slab's far face, which DFT holds as they are. r²SCAN+rVV10 in our DFT code (PAW, 480 eV, dipole correction) relaxed up to 6 Å on each side of the interface, and the same atoms of each slab alone, for up to three pairs of endings. The values are those of the pair with the highest work of separation less what its two cuts cost in the potential. Band edges are those of the unstrained bulk crystals in HSE06, plus any spin–orbit shift from r²SCAN in VASP, lined up by the atoms' potentials in each slab's middle, and followed to the interface along any field there.", "check_against_measurements": {"summary": "The barriers were compared with published measurements on 249 pairs, whatever face was measured and with a pair's two barriers related by its measured gap, and were 0.45 eV off for electrons and 0.53 for holes (root mean square), with the largest misses on wide gaps. Their differences between two substrates under one metal beat predicting none, though for electrons only narrowly without the gaps of over 5 eV, but those between two metals on one substrate didn't: they were 0.44 eV off against 0.38, though 70% of those measured at 0.2 eV or more had the right sign. The works were compared with those of 62 pairs, mostly from liquid drops on ceramics or glass and then raised by 28% (the median by which the solid metals' calculated surface energies exceed their liquids' measured surface tensions), and were 0.76 J/m² too high on average, most of all on nitrides, SiC and diamond, and their differences were worse than predicting none (1.04 against 0.54 J/m²). The dipole is unchecked. Where two metals' barriers were calculated to differ by 0.65 eV or more, the measured difference was typically a third of that, so a ranking of metals is the calculation's, and may not hold in real contacts. The 25 electron barriers that were calculated at 0.6 eV or less, with 1.5 eV or more for holes, were 0.5 eV too low on average. About a fifth of the library was added after this comparison: most of its magnets, ordered alloys and semimetals, every crystal of over 24 atoms, and those with Pr, Nd or a noble gas. Eleven electron barriers with those metals, seven of them Cr's, were then 0.77 eV off, or 0.43 without Cr on BN, which was 2.2 eV too low. Three more were stopped unfinished.", "properties": {"electron barrier": {"bar": "missed, with an error in a change of substrate of 0.63 eV, against a bar of 0.40 and 1.31 for predicting no change", "least_change_taken_as_resolved": "0.65 eV"}, "hole barrier": {"bar": "missed, with an error in a change of substrate of 0.80 eV, against a bar of 0.40 and 1.71 for predicting no change", "least_change_taken_as_resolved": "0.8 eV"}}, "failed": {"a barrier's change between two metals on one substrate": "an error of 0.44 eV, against a bar of 0.40 and 0.38 for predicting no change", "work of separation": "an error in a change of 1.04 J/m², against a bar of 0.45 and 0.54 for predicting no change"}}, "warnings": ["Nothing tests whether the two crystals would react, or whether this interface could be grown. Other faces, endings or oxygen contents can give very different values."], "caution": "Some of these results are doubtful; see the notes after them.", "substrate": {"formula": "Li2ZrF6", "space_group": "P-31m", "lattice_lengths_A": [4.905, 4.905, 4.611], "face": "(10-10)", "cells_in_the_ending": 1, "outer_planes_before_relaxing": "LiF₂, ZrF₂ at 1.4 Å, LiF₂ at 2.8 Å", "hse06_gap_eV": 8.98, "spin_orbit_coupling_included": true, "bare_ionisation_energy_eV": 10.41, "bare_electron_affinity_eV": 1.42}, "film": {"formula": "Ta", "space_group": "Im-3m", "lattice_lengths_A": [3.294, 3.294, 3.294], "face": "(110)", "cells_in_the_ending": 1, "outer_planes_before_relaxing": "Ta, Ta at 2.3 Å", "bare_work_function_eV": 4.98}, "fit": "6 cells of Ta(110) on 2 of Li₂ZrF₆(10-10), with [1-10] along [0001], in 45.2 Å² and 120 atoms; the film is strained by −0.7% and −1.0% in the plane and +1.0% along its normal", "values": {"electron_barrier_eV": 1.35, "hole_barrier_eV": 7.63, "work_of_separation_J_per_m2": 0.4, "shortest_distance_across_A": 2.3, "interface_dipole_eV": 2.21}, "standard_errors": {}, "definitions": {"electron_barrier_eV": "The substrate's conduction edge less the Fermi level.", "hole_barrier_eV": "The Fermi level less the substrate's valence edge.", "work_of_separation_J_per_m2": "The energy to part the interface into two relaxed slabs, with the film still strained.", "shortest_distance_across_A": "The shortest distance between an atom of the substrate and one of the film.", "interface_dipole_eV": "How far joining raises the film's levels against the substrate's, from where a common vacuum level puts them."}, "search": ["the learned potential PET-MAD, with D3's dispersion, relaxed 32 placings, and has a work of separation of 0.78 J/m² for this one", "Li₂ZrF₆ ends, before relaxing and in one cell of its face, in LiF₂, ZrF₂ at 1.4 Å, LiF₂ at 2.8 Å"], "other_endings": [], "bonding": "shortest distance across 2.30 Å (Ta–F, the film's atom first); contacts within 1.17 times their covalent radii and 0.7 Å of both atoms' shortest: Ta–F 4.4 per nm² at 2.30–2.52 Å, Ta–Li 8.8 per nm² at 3.09–3.11 Å", "structure": {"cell_A": [[4.611, 0.0, 0.0], [0.0, 9.811, 0.0], [0.0, 0.0, 44.8]], "symbols": "F F Li Zr F F Li F F F F Li Zr F F Li F F F F Li Zr F F Li F F F F Li Zr F F Li F F F F Li Zr F F Li F F F F Li Zr F F Li F F F F Li Zr F F Li F F F F Li Zr F F Li F F F F Li Zr F F Li F F F F Li Zr F F Li F F Ta Ta Ta Ta Ta Ta Ta Ta Ta Ta Ta Ta Ta Ta Ta Ta Ta Ta Ta Ta Ta Ta Ta Ta Ta Ta Ta Ta Ta Ta", "substrate_atoms": 90, "positions_from_the_learned_potential_A": [[1.22, 0.96, 6.55], [3.38, 3.94, 6.55], [4.61, 2.46, 6.72], [2.3, 4.91, 7.95], [3.54, 1.6, 7.98], [1.07, 3.3, 7.98], [4.61, 2.46, 9.45], [3.48, 4.09, 9.39], [1.12, 0.81, 9.39], [1.12, 3.27, 10.83], [3.49, 1.64, 10.84], [4.61, 4.91, 10.83], [2.31, 2.45, 12.26], [3.5, 4.09, 12.26], [1.11, 0.82, 12.26], [0.0, 0.0, 13.68], [3.5, 1.63, 13.68], [1.11, 3.27, 13.68], [1.11, 0.82, 15.09], [3.5, 4.09, 15.09], [0.0, 2.45, 15.09], [2.31, 4.91, 16.51], [3.5, 1.64, 16.51], [1.11, 3.27, 16.51], [0.0, 2.45, 17.92], [3.5, 4.09, 17.93], [1.11, 0.82, 17.93], [1.11, 3.27, 19.34], [3.5, 1.63, 19.34], [0.0, 4.91, 19.34], [2.31, 2.45, 20.76], [3.5, 4.09, 20.76], [1.11, 0.82, 20.76], [4.61, 9.8, 22.1], [3.47, 1.61, 22.21], [1.15, 3.3, 22.21], [1.07, 0.81, 23.6], [3.54, 4.1, 23.6], [0.0, 2.45, 23.49], [2.27, 0.08, 25.01], [3.48, 1.69, 24.94], [1.07, 3.27, 24.97], [4.58, 2.44, 26.33], [3.32, 3.86, 26.54], [1.21, 1.05, 26.44], [1.22, 5.87, 6.55], [3.38, 8.84, 6.55], [4.61, 7.36, 6.72], [2.3, 0.0, 7.95], [3.54, 6.51, 7.98], [1.07, 8.21, 7.98], [4.61, 7.36, 9.45], [3.48, 9.0, 9.39], [1.12, 5.71, 9.39], [1.12, 8.17, 10.83], [3.49, 6.54, 10.84], [4.61, 9.81, 10.83], [2.31, 7.36, 12.26], [3.5, 8.99, 12.26], [1.11, 5.72, 12.26], [0.0, 4.91, 13.68], [3.5, 6.54, 13.68], [1.11, 8.18, 13.68], [1.11, 5.72, 15.09], [3.5, 8.99, 15.09], [0.0, 7.36, 15.09], [2.31, 9.81, 16.51], [3.5, 6.54, 16.51], [1.11, 8.17, 16.51], [0.0, 7.36, 17.92], [3.5, 8.99, 17.93], [1.11, 5.72, 17.93], [1.11, 8.18, 19.34], [3.5, 6.54, 19.34], [0.0, 9.81, 19.34], [2.31, 7.36, 20.76], [3.5, 8.99, 20.76], [1.11, 5.72, 20.76], [0.0, 4.92, 22.1], [3.47, 6.55, 22.25], [1.14, 8.17, 22.24], [1.11, 5.77, 23.76], [3.52, 8.95, 23.76], [4.61, 7.37, 23.6], [2.34, 4.82, 25.0], [3.5, 6.47, 25.26], [1.14, 8.21, 25.24], [0.17, 7.17, 26.51], [3.41, 9.41, 26.65], [1.16, 5.43, 26.61], [3.42, 3.38, 38.25], [3.41, 5.01, 36.02], [3.41, 3.38, 33.63], [3.4, 4.97, 31.27], [3.42, 3.44, 28.91], [1.11, 5.01, 38.25], [1.11, 6.65, 36.02], [1.11, 5.01, 33.63], [1.1, 6.6, 31.31], [1.08, 5.11, 28.8], [3.42, 6.65, 38.25], [3.41, 8.28, 36.02], [3.41, 6.65, 33.63], [3.41, 8.32, 31.3], [3.41, 6.65, 29.2], [1.11, 8.28, 38.25], [1.11, 0.11, 36.02], [1.11, 8.28, 33.63], [1.11, 0.14, 31.28], [1.1, 8.27, 29.21], [3.42, 0.11, 38.25], [3.41, 1.74, 36.02], [3.41, 0.11, 33.63], [3.42, 1.74, 31.19], [3.43, 9.8, 28.78], [1.11, 1.74, 38.25], [1.11, 3.38, 36.02], [1.11, 1.74, 33.63], [1.1, 3.38, 31.2], [1.1, 1.67, 29.0]], "relaxed_positions_A": [[1.22, 0.96, 6.55], [3.38, 3.94, 6.55], [4.61, 2.46, 6.72], [2.3, 4.91, 7.95], [3.54, 1.6, 7.98], [1.07, 3.3, 7.98], [4.61, 2.46, 9.45], [3.48, 4.09, 9.39], [1.12, 0.81, 9.39], [1.12, 3.27, 10.83], [3.49, 1.64, 10.84], [4.61, 4.91, 10.83], [2.31, 2.45, 12.26], [3.5, 4.09, 12.26], [1.11, 0.82, 12.26], [0.0, 0.0, 13.68], [3.5, 1.63, 13.68], [1.11, 3.27, 13.68], [1.11, 0.82, 15.09], [3.5, 4.09, 15.09], [0.0, 2.45, 15.09], [2.31, 4.91, 16.51], [3.5, 1.64, 16.51], [1.11, 3.27, 16.51], [0.0, 2.45, 17.92], [3.5, 4.09, 17.93], [1.11, 0.82, 17.93], [1.11, 3.27, 19.34], [3.5, 1.63, 19.34], [0.0, 4.91, 19.34], [2.31, 2.45, 20.76], [3.5, 4.09, 20.76], [1.11, 0.82, 20.76], [4.6, 9.79, 22.19], [3.49, 1.62, 22.15], [1.12, 3.29, 22.16], [1.11, 0.8, 23.57], [3.5, 4.1, 23.54], [0.0, 2.45, 23.53], [2.27, 0.06, 25.04], [3.49, 1.66, 24.89], [1.06, 3.29, 24.92], [4.57, 2.46, 26.3], [3.36, 3.88, 26.41], [1.16, 1.05, 26.35], [1.22, 5.87, 6.55], [3.38, 8.84, 6.55], [4.61, 7.36, 6.72], [2.3, 0.0, 7.95], [3.54, 6.51, 7.98], [1.07, 8.21, 7.98], [4.61, 7.36, 9.45], [3.48, 9.0, 9.39], [1.12, 5.71, 9.39], [1.12, 8.17, 10.83], [3.49, 6.54, 10.84], [4.61, 9.81, 10.83], [2.31, 7.36, 12.26], [3.5, 8.99, 12.26], [1.11, 5.72, 12.26], [0.0, 4.91, 13.68], [3.5, 6.54, 13.68], [1.11, 8.18, 13.68], [1.11, 5.72, 15.09], [3.5, 8.99, 15.09], [0.0, 7.36, 15.09], [2.31, 9.81, 16.51], [3.5, 6.54, 16.51], [1.11, 8.17, 16.51], [0.0, 7.36, 17.92], [3.5, 8.99, 17.93], [1.11, 5.72, 17.93], [1.11, 8.18, 19.34], [3.5, 6.54, 19.34], [0.0, 9.81, 19.34], [2.31, 7.36, 20.76], [3.5, 8.99, 20.76], [1.11, 5.72, 20.76], [0.01, 4.93, 22.18], [3.49, 6.56, 22.19], [1.13, 8.16, 22.19], [1.12, 5.77, 23.65], [3.51, 8.96, 23.69], [4.61, 7.37, 23.67], [2.33, 4.85, 25.0], [3.51, 6.51, 25.16], [1.12, 8.19, 25.19], [0.16, 7.14, 26.51], [3.38, 9.42, 26.66], [1.16, 5.5, 26.52], [3.41, 3.35, 38.34], [3.41, 4.99, 36.11], [3.41, 3.36, 33.73], [3.41, 4.96, 31.37], [3.43, 3.35, 29.05], [1.11, 4.99, 38.34], [1.1, 6.63, 36.11], [1.1, 4.99, 33.73], [1.08, 6.59, 31.4], [1.03, 5.04, 29.0], [3.41, 6.62, 38.34], [3.41, 8.26, 36.11], [3.41, 6.63, 33.73], [3.41, 8.31, 31.39], [3.4, 6.65, 29.25], [1.11, 8.26, 38.34], [1.1, 0.09, 36.11], [1.1, 8.26, 33.73], [1.1, 0.11, 31.37], [1.09, 8.24, 29.24], [3.41, 0.08, 38.34], [3.41, 1.72, 36.11], [3.41, 0.09, 33.73], [3.41, 1.71, 31.34], [3.46, 9.85, 28.92], [1.11, 1.72, 38.34], [1.1, 3.36, 36.11], [1.1, 1.72, 33.73], [1.09, 3.37, 31.34], [1.09, 1.71, 29.08]], "largest_force_eV_per_A": 0.047}, "notes_on_the_results": {"known_limit": "The crystals have begun to react or mix, which the values include, where atoms have lost at least half of their shortest bonds to their own crystal and are bonded to the other: 1 F of Li₂ZrF₆ (from Li to Ta). Against measurements of liquid metals on crystals with a gap, this method's works of separation did worse than predicting no change. They are those of ideal, clean faces, and can be many times the measured ones, above all on diamond, SiC and nitrides."}, "run_times": ["structure search with the learned potential PET-MAD and D3 (120 atoms): 151 s on 16 vCPUs (AMD EPYC).", "r²SCAN+rVV10 potentials and edges of a bulk crystal in our DFT code (9 atoms): 6 s on 16 vCPUs (AMD EPYC).", "HSE06 band edges of a bulk crystal in our DFT code (9 atoms): 6 s on 16 vCPUs (AMD EPYC).", "r²SCAN+rVV10 relaxation of a slab in our DFT code, 3 runs (30 to 120 atoms): 48 to 875 s each on 16 vCPUs (AMD EPYC, Intel Xeon).", "r²SCAN+rVV10 single point of a slab in our DFT code, 3 runs (30 to 120 atoms): 48 to 192 s each on 16 vCPUs (AMD EPYC, Intel Xeon)."]}